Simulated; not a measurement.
{"series": "Adsorption of Hf(NEtMe)4 on monoclinic ZrO₂(-111)", "what_changes": "how the surface is ended", "about": "These values are gathered from the members' own records, and the series may have further members that aren't given here. A pair of members is compared in the methods that have both. The methods disagree on it if two put it in opposite orders, each by more than any stated margin, and it's otherwise too close to tell if one is within that margin. Signs are counted likewise. A percentage is null where the mean size is within the margin. Agreement between methods doesn't show that they're right.", "quantities": [{"quantity": "adsorption energy, in eV", "methods_and_checks": ["Plane-wave PAW DFT, with one adsorbate in a periodic slab's cell. A learned potential proposed the poses, r²SCAN+rVV10 relaxed the best, and the other functionals took its lowest structure, which they relaxed again on metals and left as it was elsewhere, so another form may be lower in them. Each value is for the lowest structure found in which the adsorbate stays whole, counted from the clean slab and the free adsorbate, and is negative for binding. A member that reacted in every start, or in effect in its lowest structure, is missing. Reactions weren't searched for and no barrier was calculated, so a member with no remark on a lower product may be only metastable too. Members can also differ in their cell, as each one's coverage shows, and unlike surfaces in their slab's thickness and in how fully they're ended."], "members": [{"member": "bare monoclinic ZrO₂(-111)", "note": "0.8 per nm²; Hf bonded to the surface's O at 2.15 Å; its class is unchecked against measurements", "r²SCAN+rVV10": -3.62, "rev-vdW-DF2": -2.97, "RPBE-D3": -2.93, "HSE06-D3": -3.95, "ωB97M-V": -4.03}, {"member": "fluorinated monoclinic ZrO₂(-111), with 18.0 F per nm²", "note": "0.8 per nm²; N bonded to the surface's Zr at 2.28 Å, with 2 Zr–O and 5 Zr–F bonds of the slab opened; counted from a metastable form of the clean slab; its class is unchecked against measurements", "r²SCAN+rVV10": -1.95, "rev-vdW-DF2": -1.85, "RPBE-D3": -2.21, "HSE06-D3": -2.2, "ωB97M-V": -2.03}, {"member": "hydroxylated monoclinic ZrO₂(-111), with 4.5 bridging OH per nm²", "note": "0.8 per nm²; Hf bonded to the surface's O at 2.14 Å, hydrogen-bonded, with 1 Zr–O bond of the slab opened; its class is unchecked against measurements", "r²SCAN+rVV10": -2.74, "rev-vdW-DF2": -2.1, "RPBE-D3": -2.22, "HSE06-D3": -3.01, "ωB97M-V": -3.06}], "agreement": {"margin": 0.05, "all methods": {"on_each_member's_sign": {"agree": 3, "disagree": 0}, "on_each_pair's_order": {"agree": 2, "disagree": 0, "too_close_to_tell": 1}}, "rev-vdW-DF2 against r²SCAN+rVV10": {"on_each_member's_sign": {"agree": 3, "disagree": 0}, "on_each_pair's_order": {"agree": 3, "disagree": 0}, "mean_difference": 0.463, "mean_absolute_difference_as_percent_of_the_mean_size": 16.7, "mean_absolute_difference_in_changes_between_members_as_percent_of_their_mean_size": 32.9}, "RPBE-D3 against r²SCAN+rVV10": {"on_each_member's_sign": {"agree": 3, "disagree": 0}, "on_each_pair's_order": {"agree": 2, "disagree": 0, "too_close_to_tell": 1}, "mean_difference": 0.317, "mean_absolute_difference_as_percent_of_the_mean_size": 17.7, "mean_absolute_difference_in_changes_between_members_as_percent_of_their_mean_size": 56.9}, "HSE06-D3 against r²SCAN+rVV10": {"on_each_member's_sign": {"agree": 3, "disagree": 0}, "on_each_pair's_order": {"agree": 3, "disagree": 0}, "mean_difference": -0.283, "mean_absolute_difference_as_percent_of_the_mean_size": 10.2, "mean_absolute_difference_in_changes_between_members_as_percent_of_their_mean_size": 4.8}, "ωB97M-V against r²SCAN+rVV10": {"on_each_member's_sign": {"agree": 3, "disagree": 0}, "on_each_pair's_order": {"agree": 3, "disagree": 0}, "mean_difference": -0.27, "mean_absolute_difference_as_percent_of_the_mean_size": 9.7, "mean_absolute_difference_in_changes_between_members_as_percent_of_their_mean_size": 19.8}}}]}